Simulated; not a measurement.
{"reaction": "SiH(CH3)3 + Zn(C2H5)2 → Si(CH2CH3)(CH3)3 + ZnH(C2H5)", "what": "Exchange of ligands in the gas: H on Si changes places with C2H5 on the Zn of Zn(C2H5)2.", "about": "One reaction of two uncharged molecules in the gas. The first is a precursor for atomic layer or chemical vapour deposition, a fragment of one or the product of its earlier exchanges, and the other a co-reactant, etchant, by-product or radical that it may meet. Such reactions run where doses overlap, and are only analogues of those on a surface. The reaction was listed by rule, so the same pair may react faster in another way, and its molecules may never have been made. Each is taken as a monomer, though some, such as BH3 and many of Al's, dimerise. Formulas show which atoms are joined, and no multiple bonds.", "method": {"program": "PySCF 2.15.1, in Gaussian basis sets with density fitting. Elements beyond Kr have scalar-relativistic core potentials, and lighter ones no relativity.", "search": "The learned potential OrbMol-v2 searched each molecule's shapes, conformers and spins. It sought the path from random guesses with the bonds half made, and by drawing the free molecules together, and followed each saddle down on both sides. Isomers of one complex are taken to interconvert freely.", "structures": "The lowest few forms of each molecule and the lowest path's saddles were relaxed in ωB97X-D3(BJ), in def2-TZVP with def2-SVP on C and H. So were that path's intermediates, and the reactants' complex and the deepest one where the potential binds them by over 34 kJ/mol, in one whole spin. That functional also gave the harmonic vibrations (by finite differences), the dipoles, the Mayer bond orders and the Hirshfeld charges, whose free atoms are spherical, spin-restricted Hartree–Fock ones.", "energies": "Single points on those structures in def2-TZVPD, with no counterpoise correction. ωB97M-V is the main method, and each molecule has the spin that is lowest in it. Open shells are unrestricted, and so is a singlet saddle, pair's complex or molecule with a partly filled d shell, where ωB97X-D3(BJ) finds that lower. Those states were tested for stability only in that functional, from which the others start. The d⁰ molecules of Cr, Ru and Os were tested too, unless a doubt says otherwise, but are taken as open shells only where all four functionals prefer that by 8 kJ/mol or more, since exact exchange favours it. Other singlet molecules are restricted and untested. r²SCAN has no exact exchange, and usually puts barriers too low. Spin–orbit coupling is left out, but for the levels of free O, OH and halogen atoms, which are from separate first-order PBE0 runs in our DFT code.", "CCSD(T)": "On restricted Hartree–Fock orbitals with a frozen core, in def2-TZVPP, plus MP2's change on going to def2-QZVPP. It isn't extrapolated to a complete basis. Transition metals' outer s and p shells, and the d shells of Ga to Br and In to I, are correlated in these valence bases with no counterpoise correction, which overbinds their saddles and complexes (by up to 26 kJ/mol, or 39%, in a few tests in MP2).", "thermal_terms": "Ideal gases at 1 bar, of rigid rotors with unscaled harmonic vibrations, each in one conformer. The entropy of modes under about 100 cm⁻¹ is damped by Grimme's formula. All the methods share these terms.", "rates": "Transition-state theory from the free reactants over each saddle, with Eckart's tunnelling. That is in series with their meeting, as hard spheres 5 Å across, and with the products' parting, by detailed balance with such a meeting (or for a single product, with its falling apart at kT/h). They're forward rates, in the limit of high pressure, with any complex in a steady state. An error of 10 kJ/mol changes one eightfold at 300 °C. The shared entropies' error can be tenfold too, and isn't in the spread."}, "known_errors": ["Against measurements on small molecules, ωB97M-V missed three of our five marks. Its reaction enthalpies are off by 7 kJ/mol on average (8%) in 27 cases with no transition metal, which passed, and by 20 (24%) in 14 with one, which missed. Its 16 rates of abstraction are off threefold on average, which passed. Its 12 other rates are off twentyfold, and their changes between like cases by 106%, which missed. The worst are its only two of transition metals: Ti(NMe2)4 with NH3 is ten million times too slow, for no known reason, and Fe(CO)4 with H2, which changes spin, 20,000 times too fast. Its 20 activation energies are off by 7 kJ/mol (42%), which missed. In that order CCSD(T), which lacks that Ti case, is off by 6%, 16%, elevenfold, eightfold and 21%. Four more cases have no calculated rate. Nearly all the rates are of silanes and germanes, and none is of Mo, W, Ru, Rh or Ir, nor of an exchange between centres, a silylation, an addition to an oxo or a transfer of O.", "In 47 random cases with a rate, most of them small, a separate search from other random starts gave one over ten times higher in 1 (2%), by 300,000 times, and over ten times lower in 2.", "DFT refines only the potential's lowest saddle for a stage, unless that fails. "], "molecules": {"SiH(CH3)3": {"spin": "singlet", "reacting_bonds": ["Si–H 1.49 Å, order 0.94"], "charges_e": ["Si +0.36"], "dipole_D": 0.64, "symmetry_number": 3}, "Zn(C2H5)2": {"spin": "singlet", "reacting_bonds": ["Zn–C 1.96 Å, order 0.97"], "charges_e": ["Zn +0.48"], "dipole_D": 0.13, "symmetry_number": 2}, "Si(CH2CH3)(CH3)3": {"spin": "singlet", "reacting_bonds": ["Si–C 1.88 Å, order 1.07"], "charges_e": ["Si +0.38"], "dipole_D": 0.05, "symmetry_number": 1}, "ZnH(C2H5)": {"spin": "singlet", "reacting_bonds": ["Zn–H 1.54 Å, order 0.94"], "charges_e": ["Zn +0.41"], "dipole_D": 0.54, "symmetry_number": 1}}, "reaction_enthalpy_at_298_K_kJ_mol": {"ωB97M-V": -30.8, "PW6B95-D3(BJ)": -25.2, "PBE0-D3(BJ)": -27.6, "r²SCAN-D4": -26.6, "CCSD(T)": -18.5, "range": "12.3 kJ/mol, 48% of their mean size", "signs": "agree"}, "of_which_zero_point_kJ_mol": -2.1, "reaction_entropy_at_298_K_J_mol_K": -4.1, "ωB97M-V_reaction_free_energy_at_1_bar_kJ_mol": {"100 °C": -29.6, "200 °C": -29.9, "300 °C": -30.3, "400 °C": -30.8}, "paths": [{"whole_spin": "singlet", "tries": 176, "path": "The lowest found. A lower one may exist.", "stages": [{"saddle_between": "the reactants' complex and the products' complex, by descents on the potential, whose saddle is like this one", "imaginary_mode_cm-1": "226i", "enthalpy_over_the_free_reactants_at_298_K_kJ_mol": {"ωB97M-V": 138.7, "PW6B95-D3(BJ)": 135.6, "PBE0-D3(BJ)": 131.1, "r²SCAN-D4": 125.8, "range": "12.9 kJ/mol, 10% of their mean size", "signs": "agree"}, "of_which_zero_point_kJ_mol": 2.5, "entropy_at_298_K_J_mol_K": -186.7, "parting": ["Si–H 1.80 Å, order 0.33", "Zn–C 2.15 Å, order 0.45"], "forming": ["Si–C 2.30 Å, order 0.51", "Zn–H 1.64 Å, order 0.59"], "other_bonds_between_the_two": ["Si–Zn 2.53 Å, order 0.32"], "charge_on_the_first_reactants_atoms_e": -0.08, "structure_Å": "C 0.00 0.00 0.00; H -0.79 0.10 0.76; H 0.96 -0.12 0.53; H -0.16 -0.93 -0.57; Si 0.14 1.47 -1.18; H 1.36 2.74 -1.51; C 1.20 0.62 -2.53; H 2.19 0.35 -2.14; H 0.72 -0.30 -2.89; H 1.36 1.29 -3.39; C -1.38 2.00 -2.15; H -2.25 2.28 -1.54; H -1.67 1.16 -2.80; H -1.13 2.84 -2.81; Zn 1.60 3.11 0.07; C 2.86 3.82 1.40; H 3.27 4.77 1.02; H 3.73 3.14 1.46; C 2.23 4.01 2.78; H 1.36 4.69 2.75; H 1.88 3.06 3.21; H 2.95 4.45 3.51; C -0.47 2.81 0.58; H -0.17 2.68 1.64; H -1.39 2.22 0.50; C -0.77 4.28 0.27; H 0.11 4.94 0.34; H -1.51 4.71 0.97; H -1.17 4.40 -0.75"}]}], "rates": {"°C": [100, 200, 300, 400], "log10_rate_constant_cm3_per_molecule_and_s": {"ωB97M-V": [-35.6, -31.4, -28.6, -26.6], "PW6B95-D3(BJ)": [-35.2, -31.1, -28.3, -26.4], "PBE0-D3(BJ)": [-34.6, -30.6, -27.9, -26.0], "r²SCAN-D4": [-33.8, -30.0, -27.4, -25.6], "range": [1.8, 1.4, 1.2, 1.0]}, "ωB97M-V_log10_chance_per_collision": [-26.2, -22.0, -19.2, -17.3], "ωB97M-V_limited_at_300_°C_by": "a saddle", "ωB97M-V_tunnelling_factor_at_the_highest_saddle": [1.0, 1.0, 1.0, 1.0]}, "run_times": ["search over shapes, conformers and spins, with the learned potential OrbMol-v2, 4 runs (9 to 20 atoms): 17 to 44 s each on 4 vCPUs (AMD EPYC, Intel Xeon).", "ωB97X-D3(BJ) relaxations and vibrations, and single points in four functionals, in PySCF, 2 runs (9 to 14 atoms): 127 to 213 s each on 4 vCPUs (AMD EPYC).", "ωB97X-D3(BJ) relaxations and vibrations, and single points in four functionals, in PySCF, 2 runs (15 to 20 atoms): 303 to 478 s each on 8 vCPUs (AMD EPYC).", "search for a reaction's path, with the learned potential OrbMol-v2, 2 runs (29 atoms): 688 to 1,007 s each on 16 vCPUs (AMD EPYC, Intel Xeon).", "ωB97X-D3(BJ) saddle search and vibrations, and single points in four functionals, in PySCF (29 atoms): 3,426 s on 8 vCPUs (AMD EPYC).", "CCSD(T) in a triple-zeta basis, and MP2 in that and a quadruple-zeta one, in PySCF, 2 runs (9 to 14 atoms): 245 to 525 s each on 8 vCPUs (AMD EPYC, Intel Xeon).", "CCSD(T) in a triple-zeta basis, and MP2 in that and a quadruple-zeta one, in PySCF, 2 runs (15 to 20 atoms): 1,568 to 1,953 s each on 16 vCPUs (AMD EPYC)."]}